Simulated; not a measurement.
{"formula": "BaIn2Si3O10", "space_group": "P2_1/m", "property": "phonon spectrum", "method": {"name": "harmonic phonons by finite displacements in r²SCAN", "program": "The DFT code for the forces and phonopy 4.13 for the interpolation, with our own scripts for the force constants and sums", "known_error": "In our tests of r²SCAN on insulators without moments, the highest optical frequency at Γ, without any longitudinal shift, was typically 1.3% from the measured one (91 crystals) and the entropy at 298 K 1.2% (62), with nine in ten within about 6 and 4%, but one soft polar mode was 30% too low."}, "notes": ["The force constants are from frozen waves at 8 distinct wavevectors, on a superlattice that is at least 10 Å across.", "The LO–TO splitting is from Born charges and ε∞ found by perturbation theory with r²SCAN.", "The optical frequencies at Γ are without the shift of the longitudinal modes.", "The sums over the modes are given whether or not the crystal survives to each temperature, and leave out anharmonicity and thermal expansion.", "An instability between the calculated wavevectors could be missed, as could a weak one to a uniform strain.", "The Debye temperature is that of a Debye spectrum with the same mean frequency, and can lie far from the usual one, which rests on the sound waves.", "The dispersion's lines are in the reciprocal axes of the conventional cell, and run from Γ up to the wave that doubles the primitive cell. A point with * is interpolated, which is least sure for the lowest branches, and can make a real mode imaginary. At ζ = 0 the longitudinal modes have their shift for that direction. Only the lowest and the highest modes are listed, and … stands for the rest.", "Wavevectors q are in the reciprocal axes of the conventional cell.", "The remaining notes are on the crystal's structure and ground state.", "The gap in r²SCAN is typically 20 to 30% too narrow, by our tests."], "values": {"has_imaginary_modes": false, "highest_frequency_cm-1": 1099, "optical_frequencies_at_gamma_cm-1": [68, 82, 83, 87, 88, 102, 103, 112, 114, 118, 128, 129, 132, 137, 139, 154, 165, 165, 168, 179, 179, 182, 189, 195, 201, 203, 225, 227, 232, 238, 243, 255, 275, 277, 284, 286, 295, 316, 323, 326, 330, 351, 354, 361, 366, 371, 378, 382, 401, 406, 416, 426, 436, 446, 457, 464, 468, 478, 487, 493, 493, 526, 530, 535, 545, 547, 557, 569, 570, 658, 662, 708, 714, 813, 815, 868, 877, 904, 915, 920, 927, 929, 931, 971, 976, 992, 996, 1015, 1024, 1030, 1045, 1049, 1088], "highest_longitudinal_frequency_at_gamma_cm-1": 1099, "frequencies_at_zone_boundary_cm-1": {"q = (0, 1/2, 0)": [38, 38, 50, 50, 79, 79, 93, 93, 99, 99, 107, 107, 120, 120, 129, 129, 143, 143, 162, 162, 176, 176, 177, 177, 182, 182, 204, 204, 214, 214, 231, 231, 253, 253, 263, 263, 280, 280, 294, 294, 323, 323, 330, 330, 350, 350, 362, 362, 377, 377, 393, 393, 404, 404, 436, 436, 451, 451, 472, 472, 478, 478, 502, 502, 530, 530, 549, 549, 556, 556, 581, 581, 660, 660, 712, 712, 816, 816, 872, 872, 909, 909, 924, 924, 931, 931, 973, 973, 994, 994, 1027, 1027, 1046, 1046, 1091, 1091], "q = (0, 0, 1/2)": [63, 69, 70, 79, 85, 91, 92, 102, 103, 104, 105, 121, 122, 126, 131, 139, 148, 158, 158, 160, 164, 165, 177, 183, 190, 194, 201, 208, 222, 223, 226, 229, 230, 235, 261, 261, 262, 277, 280, 292, 299, 331, 331, 332, 336, 351, 365, 373, 373, 388, 391, 393, 411, 417, 418, 446, 450, 454, 455, 467, 470, 487, 495, 499, 521, 522, 532, 551, 553, 566, 569, 570, 660, 664, 708, 718, 819, 824, 869, 873, 925, 925, 929, 938, 944, 945, 959, 979, 994, 1003, 1018, 1028, 1032, 1039, 1084, 1087], "q = (0, 1/2, 1/2)": [64, 64, 85, 85, 87, 87, 91, 91, 104, 104, 114, 114, 129, 129, 135, 135, 148, 148, 158, 158, 167, 167, 174, 174, 196, 196, 210, 210, 221, 221, 226, 226, 234, 234, 254, 254, 271, 271, 284, 284, 311, 311, 335, 335, 354, 354, 359, 359, 382, 382, 391, 391, 414, 414, 430, 430, 457, 457, 463, 463, 475, 475, 500, 500, 513, 513, 546, 546, 560, 560, 569, 569, 661, 661, 714, 714, 821, 821, 871, 871, 925, 925, 932, 932, 948, 948, 964, 964, 999, 999, 1024, 1024, 1035, 1035, 1087, 1087], "q = (1/2, 0, 0)": [66, 73, 81, 82, 93, 93, 94, 95, 98, 108, 111, 116, 120, 122, 124, 129, 146, 147, 156, 164, 164, 171, 172, 189, 192, 194, 194, 197, 220, 222, 224, 232, 244, 254, 275, 277, 282, 286, 308, 315, 322, 323, 339, 350, 354, 354, 357, 360, 374, 375, 384, 400, 407, 418, 419, 420, 446, 449, 464, 469, 488, 491, 494, 506, 521, 526, 530, 544, 544, 557, 560, 567, 651, 670, 703, 725, 819, 826, 863, 884, 905, 917, 918, 935, 937, 953, 983, 992, 1004, 1013, 1013, 1030, 1038, 1044, 1051, 1081], "q = (1/2, 0, 1/2)": [66, 70, 74, 77, 100, 101, 101, 105, 120, 120, 125, 131, 132, 137, 139, 141, 144, 149, 156, 161, 165, 174, 181, 184, 188, 206, 208, 209, 224, 229, 230, 231, 237, 242, 265, 276, 286, 294, 310, 315, 319, 323, 324, 329, 336, 346, 353, 358, 362, 371, 384, 400, 411, 416, 421, 424, 450, 452, 455, 470, 475, 482, 494, 506, 520, 529, 533, 535, 550, 558, 559, 569, 659, 677, 712, 714, 816, 820, 859, 879, 884, 912, 929, 945, 950, 954, 988, 1003, 1005, 1018, 1020, 1029, 1035, 1044, 1052, 1057], "q = (1/2, 1/2, 1/2)": [68, 68, 82, 82, 99, 99, 105, 105, 118, 118, 128, 128, 135, 135, 141, 141, 149, 149, 156, 156, 167, 167, 182, 182, 198, 198, 210, 210, 222, 222, 229, 229, 244, 244, 273, 273, 288, 288, 314, 314, 316, 316, 334, 334, 340, 340, 353, 353, 367, 367, 385, 385, 417, 417, 424, 424, 455, 455, 461, 461, 480, 480, 502, 502, 523, 523, 531, 531, 552, 552, 567, 567, 667, 667, 713, 713, 817, 817, 866, 866, 899, 899, 942, 942, 948, 948, 995, 995, 1015, 1015, 1025, 1025, 1039, 1039, 1053, 1053], "q = (1/2, 1/2, 0)": [69, 69, 80, 80, 92, 92, 101, 101, 105, 105, 109, 109, 118, 118, 134, 134, 143, 143, 160, 160, 168, 168, 182, 182, 192, 192, 196, 196, 220, 220, 234, 234, 242, 242, 278, 278, 282, 282, 312, 312, 323, 323, 351, 351, 355, 355, 362, 362, 363, 363, 387, 387, 410, 410, 422, 422, 454, 454, 467, 467, 483, 483, 506, 506, 516, 516, 543, 543, 547, 547, 566, 566, 658, 658, 716, 716, 822, 822, 872, 872, 914, 914, 923, 923, 947, 947, 991, 991, 999, 999, 1026, 1026, 1045, 1045, 1065, 1065]}, "dispersion_cm-1": {"(ζ, 0, 0)": {"ζ = 0": [0, 0, 0, 68, 82, 83, 87, 89, 102, 107, 112, 114, 124, 128, 129, 132, 137, "…", 1024, 1045, 1049, 1071, 1099], "ζ = 1/4*": [50, 57, 72, 75, 76, 84, 87, 88, 99, 110, 113, 116, 121, 123, 128, "…", 1027, 1042, 1043, 1065, 1087], "ζ = 1/2": [66, 73, 81, 82, 93, 93, 94, 95, 98, 108, 111, 116, 120, 122, 124, 129, "…", 1030, 1038, 1044, 1051, 1081]}, "(0, ζ, 0)": {"ζ = 0": [0, 0, 0, 76, 82, 83, 87, 89, 103, 103, 112, 114, 118, 128, 129, 133, 137, "…", 1030, 1045, 1049, 1088, 1094], "ζ = 1/4*": [18, 26, 41, 60, 72, 87, 93, 97, 101, 101, 108, 112, 115, 126, 128, "…", 1029, 1045, 1048, 1089, 1093], "ζ = 1/2": [38, 38, 50, 50, 79, 79, 93, 93, 99, 99, 107, 107, 120, 120, 129, 129, 143, 143, 162, 162, 176, 176, 177, 177, 182, 182, 204, 204, 214, 214, "…", 973, 973, 994, 994, 1027, 1027, 1046, 1046, 1091, 1091]}, "(0, 0, ζ)": {"ζ = 0": [0, 0, 0, 68, 82, 83, 87, 89, 102, 105, 112, 114, 120, 128, 129, 132, 137, "…", 1024, 1045, 1049, 1080, 1091], "ζ = 1/4*": [37, 43, 78, 81, 86, 87, 88, 95, 99, 99, 112, 113, 119, 124, 128, "…", 1023, 1039, 1045, 1082, 1089], "ζ = 1/2": [63, 69, 70, 79, 85, 91, 92, 103, 103, 104, 105, 121, 122, 126, 131, "…", 1028, 1032, 1039, 1084, 1087]}}, "density_of_states": {"bin_width_cm-1": 100, "percent_of_modes": [8, 20, 14, 13, 11, 10, 2, 2, 4, 9, 7]}, "mean_frequency_cm-1": 446, "mean_frequency_by_element_cm-1": {"Ba": 102, "In": 169, "Si": 591, "O": 493}, "debye_temperature_of_the_mean_frequency_K": 856, "widest_gap_cm-1": 88, "branch_groups": [{"branches": 72, "range_cm-1": [0, 585], "kinetic_energy_percent": {"O": 61, "In": 17, "Si": 14}}, {"branches": 2, "range_cm-1": [651, 677], "kinetic_energy_percent": {"O": 58, "Si": 42}}, {"branches": 2, "range_cm-1": [703, 725], "kinetic_energy_percent": {"Si": 60, "O": 40}}, {"branches": 2, "range_cm-1": [813, 842], "kinetic_energy_percent": {"O": 70, "Si": 30}}, {"branches": 18, "range_cm-1": [859, 1099], "kinetic_energy_percent": {"O": 69, "Si": 31}}], "zero_point_energy_meV_per_atom": 83.0, "vibrational_free_energy_meV_per_atom": {"50 K": 83, "100 K": 81, "200 K": 73, "298 K": 58, "600 K": -22, "1000 K": -179}, "vibrational_entropy_J_per_K_mol_atoms": {"50 K": 1.3, "100 K": 4.7, "200 K": 11.8, "298 K": 17.9, "600 K": 31.7, "1000 K": 43.5}, "isochoric_heat_capacity_J_per_K_mol_atoms": {"50 K": 2.9, "100 K": 7.3, "200 K": 13.4, "298 K": 17.1, "600 K": 22.0, "1000 K": 23.8}, "isochoric_specific_heat_at_298_K_J_per_g_K": 0.447, "mean_on_site_force_constant_N_per_m": {"Ba": 103, "In": 255, "Si": 737, "O": 309}, "rms_displacement_along_one_axis_at_298_K_Å": {"Ba": 0.085, "In": 0.069, "Si": 0.066, "O": 0.089}, "rms_displacement_along_one_axis_at_0_K_Å": {"Ba": 0.037, "In": 0.033, "Si": 0.04, "O": 0.057}, "rms_displacement_by_axis_at_298_K_Å": {"Ba": {"a": 0.086, "b": 0.088, "c": 0.077}, "In": {"a": 0.071, "b": 0.071, "c": 0.065}, "Si": {"a": 0.064, "b": 0.067, "c": 0.065}, "O": {"a": 0.087, "b": 0.09, "c": 0.089}}}, "structure": {"cell": {"a": 5.34, "b": 11.995, "c": 6.651, "beta": 106.5}, "sites": [["Ba", "2e", 0.2442, 0.25, 0.4781], ["In", "4f", 0.1569, 0.6, 0.1785], ["Si", "2e", 0.423, 0.25, 0.0115], ["Si", "4f", 0.3005, 0.5569, 0.709], ["O", "2e", 0.122, 0.25, 0.8686], ["O", "2e", 0.6387, 0.25, 0.8828], ["O", "4f", 0.0952, 0.5475, 0.8535], ["O", "4f", 0.1493, 0.6177, 0.4921], ["O", "4f", 0.4399, 0.0592, 0.6918], ["O", "4f", 0.4612, 0.1419, 0.1651]], "relaxed_in": "r²SCAN", "starting_structure": "a guess, made by putting other elements into another crystal's structure, and relaxing or resizing it with learned potentials"}, "ground_state": {"method": "r²SCAN", "program": "dft", "energy_above_hull_meV_per_atom": 0, "magnetic_order": "none"}, "notes_on_the_results": {"notes": ["The zone's boundary is listed only where a wave doubles the cell. The softest mode there has 39% of its kinetic energy on In, 26% on O, 22% on Ba and 13% on Si, and moves the atoms mostly along c."]}, "run_times": {"this_property": ["r²SCAN single point, 227 runs: from 11 s (32 atoms, 48 k-points) to 37 s (64 atoms, 24 k-points) on 16 vCPUs (AMD EPYC), summing to 89 min.", "r²SCAN DFPT permittivity and Born charges with their ground state (32 atoms, 24 k-points, further k-points of its own for the field's response): 36 s on 16 vCPUs (AMD EPYC).", "phonopy, phonon spectrum and thermal properties from given force constants (32 atoms): 11 s on 4 vCPUs (AMD EPYC).", "phonopy, phonon density of states from given force constants (32 atoms): 5 s on 4 vCPUs (AMD EPYC).", "phonopy, phonon dispersion from given force constants (32 atoms): 2 s on 4 vCPUs (AMD EPYC).", "Together these used 24 vCPU-hours."]}}